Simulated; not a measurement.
{"series": "Adsorption of the radicals CH3, NH2, OH and F on bare monoclinic WO₃(001)", "what_changes": "the element", "about": "These values are gathered from the members' own records, and the series may have further members that aren't given here. A pair of members is compared in the methods that have both. The methods disagree on it if two put it in opposite orders, each by more than any stated margin, and it's otherwise too close to tell if one is within that margin. Signs are counted likewise. A percentage is null where the mean size is within the margin. Agreement between methods doesn't show that they're right.", "quantities": [{"quantity": "adsorption energy, in eV", "methods_and_checks": ["Plane-wave PAW DFT, with one adsorbate in a periodic slab's cell. A learned potential proposed the poses, r²SCAN+rVV10 relaxed the best, and the other functionals took its lowest structure, which they relaxed again on metals and left as it was elsewhere, so another form may be lower in them. Each value is for the lowest structure found in which the adsorbate stays whole, counted from the clean slab and the free adsorbate, and is negative for binding. A member that reacted in every start, or in effect in its lowest structure, is missing. Reactions weren't searched for and no barrier was calculated, so a member with no remark on a lower product may be only metastable too. Members can also differ in their cell, as each one's coverage shows, and unlike surfaces in their slab's thickness and in how fully they're ended."], "members": [{"member": "NH2", "note": "0.9 per nm²; N bonded to the surface's W at 2.29 Å, hydrogen-bonded; its class is unchecked against measurements", "r²SCAN+rVV10": -1.34, "rev-vdW-DF2": -1.22, "RPBE-D3": -0.93, "HSE06-D3": -1.12, "ωB97M-V": -1.26}, {"member": "OH", "note": "0.9 per nm²; O bonded to the surface's W at 2.19 Å, hydrogen-bonded; its class is unchecked against measurements", "r²SCAN+rVV10": -1.07, "rev-vdW-DF2": -1.11, "RPBE-D3": -0.68, "HSE06-D3": -0.66, "ωB97M-V": -0.83}, {"member": "F", "note": "0.9 per nm²; F bonded to the surface's W at 1.91 Å; this state may have a partly filled band, so its energy may depend more than usual on the coverage; its class is unchecked against measurements; its own record has a doubt", "r²SCAN+rVV10": -1.69, "rev-vdW-DF2": -1.96, "RPBE-D3": -1.4, "HSE06-D3": -0.79}], "agreement": {"margin": 0.05, "all methods": {"on_each_member's_sign": {"agree": 3, "disagree": 0}, "on_each_pair's_order": {"agree": 2, "disagree": 1}}, "rev-vdW-DF2 against r²SCAN+rVV10": {"on_each_member's_sign": {"agree": 3, "disagree": 0}, "on_each_pair's_order": {"agree": 3, "disagree": 0}, "mean_difference": -0.0633, "mean_absolute_difference_as_percent_of_the_mean_size": 10.5, "mean_absolute_difference_in_changes_between_members_as_percent_of_their_mean_size": 62.9}, "RPBE-D3 against r²SCAN+rVV10": {"on_each_member's_sign": {"agree": 3, "disagree": 0}, "on_each_pair's_order": {"agree": 3, "disagree": 0}, "mean_difference": 0.363, "mean_absolute_difference_as_percent_of_the_mean_size": 26.6, "mean_absolute_difference_in_changes_between_members_as_percent_of_their_mean_size": 19.4}, "HSE06-D3 against r²SCAN+rVV10": {"on_each_member's_sign": {"agree": 3, "disagree": 0}, "on_each_pair's_order": {"agree": 2, "disagree": 1}, "mean_difference": 0.51, "mean_absolute_difference_as_percent_of_the_mean_size": 37.3, "mean_absolute_difference_in_changes_between_members_as_percent_of_their_mean_size": 109.7}, "ωB97M-V against r²SCAN+rVV10": {"on_each_member's_sign": {"agree": 2, "disagree": 0}, "on_each_pair's_order": {"agree": 1, "disagree": 0}, "mean_difference": 0.16, "mean_absolute_difference_as_percent_of_the_mean_size": 13.3, "mean_absolute_difference_in_changes_between_members_as_percent_of_their_mean_size": 59.3}}}]}